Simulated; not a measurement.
{"reaction": "Ir(hfac)(CO) + HI → IrH(hfac)I(CO)", "what": "Oxidative addition in the gas: the metal inserts into the I–H bond of HI.", "abbreviations": {"hfac": "hexafluoroacetylacetonate, C5HO2F6"}, "about": "One reaction of two uncharged molecules in the gas. The first is a precursor for atomic layer or chemical vapour deposition, a fragment of one or the product of its earlier exchanges, and the other a co-reactant, etchant, by-product or radical that it may meet. Such reactions run where doses overlap, and are only analogues of those on a surface. The reaction was listed by rule, so the same pair may react faster in another way, and its molecules may never have been made. Each is taken as a monomer, though some, such as BH3 and many of Al's, dimerise. Formulas show which atoms are joined, and no multiple bonds.", "method": {"program": "PySCF 2.15.1, in Gaussian basis sets with density fitting. Elements beyond Kr have scalar-relativistic core potentials, and lighter ones no relativity.", "search": "The learned potential OrbMol-v2 searched each molecule's shapes, conformers and spins. It sought the path from random guesses with the bonds half made, and by drawing the free molecules together, and followed each saddle down on both sides. Isomers of one complex are taken to interconvert freely.", "structures": "The lowest few forms of each molecule and the lowest path's saddles were relaxed in ωB97X-D3(BJ), in def2-TZVP with def2-SVP on C and H. So were that path's intermediates, and the reactants' complex and the deepest one where the potential binds them by over 34 kJ/mol, in one whole spin. That functional also gave the harmonic vibrations (by finite differences), the dipoles, the Mayer bond orders and the Hirshfeld charges, whose free atoms are spherical, spin-restricted Hartree–Fock ones.", "energies": "Single points on those structures in def2-TZVPD, with no counterpoise correction. ωB97M-V is the main method, and each molecule has the spin that is lowest in it. Open shells are unrestricted, and so is a singlet saddle, pair's complex or molecule with a partly filled d shell, where ωB97X-D3(BJ) finds that lower. Those states were tested for stability only in that functional, from which the others start. The d⁰ molecules of Cr, Ru and Os were tested too, unless a doubt says otherwise, but are taken as open shells only where all four functionals prefer that by 8 kJ/mol or more, since exact exchange favours it. Other singlet molecules are restricted and untested. r²SCAN has no exact exchange, and usually puts barriers too low. Spin–orbit coupling is left out, but for the levels of free O, OH and halogen atoms, which are from separate first-order PBE0 runs in our DFT code.", "thermal_terms": "Ideal gases at 1 bar, of rigid rotors with unscaled harmonic vibrations, each in one conformer. The entropy of modes under about 100 cm⁻¹ is damped by Grimme's formula. All the methods share these terms.", "rates": "Transition-state theory from the free reactants over each saddle, with Eckart's tunnelling. That is in series with their meeting, as hard spheres 5 Å across, and with the products' parting, by detailed balance with such a meeting (or for a single product, with its falling apart at kT/h). They're forward rates, in the limit of high pressure, with any complex in a steady state. An error of 10 kJ/mol changes one eightfold at 300 °C. The shared entropies' error can be tenfold too, and isn't in the spread."}, "known_errors": ["Against measurements on small molecules, ωB97M-V missed three of our five marks. Its reaction enthalpies are off by 7 kJ/mol on average (8%) in 27 cases with no transition metal, which passed, and by 20 (24%) in 14 with one, which missed. Its 16 rates of abstraction are off threefold on average, which passed. Its 12 other rates are off twentyfold, and their changes between like cases by 106%, which missed. The worst are its only two of transition metals: Ti(NMe2)4 with NH3 is ten million times too slow, for no known reason, and Fe(CO)4 with H2, which changes spin, 20,000 times too fast. Its 20 activation energies are off by 7 kJ/mol (42%), which missed. In that order CCSD(T), which lacks that Ti case, is off by 6%, 16%, elevenfold, eightfold and 21%. Four more cases have no calculated rate. Nearly all the rates are of silanes and germanes, and none is of Mo, W, Ru, Rh or Ir, nor of an exchange between centres, a silylation, an addition to an oxo or a transfer of O.", "In 47 random cases with a rate, most of them small, a separate search from other random starts gave one over ten times higher in 1 (2%), by 300,000 times, and over ten times lower in 2.", "DFT refines only the potential's lowest saddle for a stage, unless that fails. "], "molecules": {"Ir(hfac)(CO)": {"spin": "singlet", "charges_e": ["Ir +0.16"], "dipole_D": 1.16, "symmetry_number": 1}, "HI": {"spin": "singlet", "reacting_bonds": ["I–H 1.61 Å, order 0.99"], "charges_e": ["I -0.06"], "dipole_D": 0.51, "symmetry_number": 1}, "IrH(hfac)I(CO)": {"spin": "singlet", "reacting_bonds": ["Ir–I 2.57 Å, order 0.94", "Ir–H 1.53 Å, order 0.95"], "charges_e": ["Ir +0.24"], "dipole_D": 2.61, "symmetry_number": 1}}, "the_parted_bond_in_the_product": "I–H 3.02 Å, order 0.05", "reaction_enthalpy_at_298_K_kJ_mol": {"ωB97M-V": -232.0, "PW6B95-D3(BJ)": -226.7, "PBE0-D3(BJ)": -237.1, "r²SCAN-D4": -240.4, "range": "13.7 kJ/mol, 6% of their mean size", "signs": "agree"}, "of_which_zero_point_kJ_mol": 10.2, "reaction_entropy_at_298_K_J_mol_K": -148.8, "ωB97M-V_reaction_free_energy_at_1_bar_kJ_mol": {"100 °C": -176.0, "200 °C": -160.3, "300 °C": -144.7, "400 °C": -129.2}, "paths": [{"whole_spin": "singlet", "tries": 80, "path": "The lowest found. A lower one may exist.", "stages": [{"no_barrier": "On the potential the free reactants can fall together into the product with no barrier. ωB97X-D3(BJ) single points at 25 places on that approach, from +2 to -268 kJ/mol over those molecules in their lowest spins, show none over 4 kJ/mol, though one between two of them wouldn't show, and that functional and basis tend to bind more than ωB97M-V does."}], "lowest_complexes_found": [{"what": "the reactants' complex", "enthalpy_over_the_free_reactants_at_298_K_kJ_mol": {"ωB97M-V": -131.3, "PW6B95-D3(BJ)": -132.4, "PBE0-D3(BJ)": -138.3, "r²SCAN-D4": -134.5, "range": "7.0 kJ/mol, 5% of their mean size", "signs": "agree"}, "entropy_at_298_K_J_mol_K": -138.5, "parting": ["I–H 1.62 Å, order 0.95"], "forming": ["Ir–I 2.56 Å, order 0.67", "Ir–H 3.18 Å, order 0.00"], "charge_on_the_first_reactants_atoms_e": -0.31}]}], "rates": {"no_saddle": "The methods enter only by the reaction's free energy, so their agreement says nothing of the rate's error.", "°C": [100, 200, 300, 400], "log10_rate_constant_cm3_per_molecule_and_s": {"hard spheres": [-9.7, -9.6, -9.6, -9.5]}, "ωB97M-V_log10_chance_per_collision": [0.0, 0.0, 0.0, 0.0], "ωB97M-V_limited_at_300_°C_by": "the reactants' meeting, so this is only a ceiling, and the need to line up can make the real rate far lower"}, "doubts": ["A single product has to lose its energy in collisions, so at a reactor's low pressure the rate can be far lower, or the product may fall apart in another way."], "run_times": ["search over shapes, conformers and spins, with the learned potential OrbMol-v2, 3 runs (2 to 19 atoms): 7 to 89 s each on 4 vCPUs (AMD EPYC, Intel Xeon).", "ωB97X-D3(BJ) relaxations and vibrations, and single points in four functionals, in PySCF (17 atoms): 5,385 s on 16 vCPUs (Intel Xeon).", "ωB97X-D3(BJ) relaxations and vibrations, and single points in four functionals, in PySCF (2 atoms): 11 s on 4 vCPUs (AMD EPYC).", "ωB97X-D3(BJ) relaxations and vibrations, and single points in four functionals, in PySCF (19 atoms): 3,733 s on 32 vCPUs (AMD EPYC).", "search for a reaction's path, with the learned potential OrbMol-v2 (19 atoms): 613 s on 16 vCPUs (AMD EPYC).", "ωB97X-D3(BJ) single points along a path, in PySCF (19 atoms): 4,646 s on 32 vCPUs (AMD EPYC).", "ωB97X-D3(BJ) relaxation of a complex, its vibrations, and single points in four functionals, in PySCF (19 atoms): 4,862 s on 32 vCPUs (AMD EPYC)."]}